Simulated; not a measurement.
{"formula": "Sr2PtBr", "space_group": "P2_1/m", "property": "plasma frequency and Fermi velocity", "method": {"name": "r²SCAN+rVV10", "program": "The DFT code and BoltzTraP2 26.3.1", "known_error": "In our tests on 28 metals, its plasma frequencies missed the measured ones by 13% in the median and were mostly too high, most of all in the magnets Fe and FeSn, at 1.7 and 2.6 times the measured."}, "notes": ["BoltzTraP2 interpolated the bands from 1743 irreducible k-points. The sums over the Fermi surface are at 300 K, without spin–orbit coupling. The plasma frequency is Drude's, unscreened. All electrons are taken to have one mean free path λ, which isn't calculated. Correlations that make electrons heavier are left out."], "structure": {"cell": {"a": 6.151, "b": 4.44, "c": 8.826, "beta": 100.86}, "sites": [["Sr", "2e", 0.1755, 0.25, 0.1432], ["Sr", "2e", 0.2997, 0.25, 0.7176], ["Pt", "2e", 0.6484, 0.25, 0.0437], ["Br", "2e", 0.7654, 0.25, 0.5681]], "relaxed_in": "r²SCAN+rVV10", "starting_structure": "a guess, made by putting other elements into another crystal's structure, and relaxing or resizing it with learned potentials"}, "values": {"plasma_frequency_eV": 2.4, "rms_fermi_velocity_1e5_m_per_s": 4.22, "resistivity_times_mean_free_path_1e-16_ohm_m2": 38.4, "lowest_plasma_frequency_eV": 1.23, "highest_plasma_frequency_eV": 3.12, "resistivity_times_mean_free_path_along_best_axis_1e-16_ohm_m2": 23.2, "resistivity_times_mean_free_path_along_worst_axis_1e-16_ohm_m2": 103}, "ground_state": {"method": "r²SCAN+rVV10", "program": "dft", "energy_above_hull_meV_per_atom": 7, "magnetic_order": "none"}, "notes_on_the_results": {"notes": ["The plasma frequency is 3.12 eV along b, 2.45 at 2° from a and 1.23 at 2° from the normal to the ab plane, with a root mean square of 2.40. On their own k-mesh, these sums have 0.37 states per eV and atom at the Fermi level.", "The resistivity times λ is 23.2 × 10⁻¹⁶ Ω m² along b, 39.7 at 2° from a and 103 at 2° from the normal to the ab plane, with a harmonic mean of 38.4."]}, "run_times": {"this_property": ["r²SCAN+rVV10 single point with band energies, 7 runs (8 atoms, 210 k-points): from 12 s (bands at 248 k-points) to 34 s (bands at 656 k-points) on 16 vCPUs (Intel Xeon), summing to 2.5 min.", "BoltzTraP2, band interpolation and Boltzmann transport, 4 runs (8 atoms, 3 bands): from 3 s (95 irreducible k-points) to 13 s (1,743 irreducible k-points) on 4 vCPUs (AMD EPYC), summing to 22 s.", "Together these used 42 vCPU-minutes."]}}